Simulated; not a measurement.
{"material": "F-43m ZnTe(110) on I-42m Cu₂ZnGeSe₄(101)", "family": "junctions of semiconductors and insulators", "design": {"substrate": "Cu2ZnGeSe4", "film": "ZnTe", "fit": 1}, "method": "One abrupt interface between two stoichiometric slabs in vacuum, at 0 K, with the film strained to the substrate. Indices are on the axes of each space group's standard setting. Each crystal was relaxed beforehand in r²SCAN+rVV10 in VASP. The learned potential PET-MAD ranked its faces and endings, and with D3 chose the arrangement, and but for magnetic metals and some other magnets set the film's thinning and inner displacements and each slab's far face, which DFT holds as they are. r²SCAN+rVV10 in our DFT code (PAW, 480 eV, dipole correction) relaxed up to 6 Å on each side of the interface, and the same atoms of each slab alone, for up to three pairs of endings. The values are those of the pair with the highest work of separation less the cost of its two cuts, which is the potential's less what the bare slabs gain in DFT. Band edges are those of the unstrained bulk crystals in HSE06, plus any spin–orbit shift from r²SCAN in VASP, lined up by the atoms' potentials in each slab's middle, and followed to the interface along any field there.", "check_against_measurements": {"summary": "The valence offsets were compared with published measurements on 103 pairs, whatever face was measured, and the conduction offsets on 40, many of them derived from measured gaps. They were 0.91 and 0.93 eV off (root mean square). Half of the valence offsets were within 0.38 eV, but 19 missed by over 1 eV, and the worst by 3.9 eV. Sorted afterwards, those with a face that is said to be made neutral by a partly filled plane, or with a warning of a field, did no better than predicting no change, and those with a gap of over 6 eV were about 1.2 eV off. The work and the dipole are unchecked. About a fifth of the library was added after this comparison: most of its magnets, ordered alloys and semimetals, every crystal of over 24 atoms, and those with Pr, Nd or a noble gas.", "properties": {"valence offset": {"bar": "missed, with a mean error in a change of 0.92 eV, against a bar of 0.35 and 1.76 for predicting no change", "least_change_taken_as_resolved": "0.95 eV"}, "conduction offset": {"bar": "missed, with a mean error in a change of 0.70 eV, against a bar of 0.35 and 1.42 for predicting no change", "least_change_taken_as_resolved": "0.95 eV"}}}, "known_limit": "Our DFT code often warns that a k-mesh, which is shifted off Γ, lacks the crystal's symmetry. For 107 bulk crystals with that warning, the HSE06 gaps were within 0.1 eV of VASP's. Its effect on the slabs is untested.", "warnings": ["Nothing tests how far the two crystals would react in time, or whether this interface could be grown. Other faces, endings or oxygen contents can give very different values."], "substrate": {"formula": "Cu2ZnGeSe4", "space_group": "I-42m", "lattice_lengths_A": [5.562, 5.562, 11.136], "face": "(101)", "cells_in_the_ending": 1, "outer_planes_before_relaxing": "Cu, Se at 0.6 Å, Zn at 1.2 Å, Se at 1.9 Å", "on_the_relaxed_bare_face": "each element's outermost atom lies at a depth of 0.0 Å for Se, 0.8 Å for Cu, 1.5 Å for Zn and 3.6 Å for Ge", "hse06_gap_eV": 0.8, "r2scan_rvv10_gap_without_spin_orbit_coupling_eV": 0.11, "spin_orbit_coupling_included": true, "bare_ionisation_energy_eV": 5.74, "bare_electron_affinity_eV": 4.94}, "film": {"formula": "ZnTe", "space_group": "F-43m", "lattice_lengths_A": [6.085, 6.085, 6.085], "face": "(110)", "cells_in_the_ending": 1, "outer_planes_before_relaxing": "ZnTe, ZnTe at 2.2 Å", "on_the_relaxed_bare_face": "each element's outermost atom lies at a depth of 0.0 Å for Te and 0.8 Å for Zn", "note": "The lattice lengths are the unstrained crystal's, and the bare levels the strained film's.", "hse06_gap_eV": 2.03, "r2scan_rvv10_gap_without_spin_orbit_coupling_eV": 1.83, "spin_orbit_coupling_included": true, "bare_ionisation_energy_eV": 5.37, "bare_electron_affinity_eV": 3.34}, "fit": "4 cells of ZnTe(110) on 3 of Cu₂ZnGeSe₄(101), with [1-11] along [1-3-1], in 103.8 Å² and 192 atoms; the film is strained by +2.3% and −3.1% in the plane and −0.2% along its normal", "values": {"valence_offset_eV": 0.04, "conduction_offset_eV": 1.28, "work_of_separation_J_per_m2": 0.62, "shortest_distance_across_A": 2.42, "interface_dipole_eV": -0.33, "alignment": "between types I and II, as the two valence edges are nearly level"}, "standard_errors": {}, "definitions": {"valence_offset_eV": "The film's valence edge less the substrate's.", "conduction_offset_eV": "The film's conduction edge less the substrate's.", "work_of_separation_J_per_m2": "The energy to part the interface into two relaxed slabs, with the film still strained.", "shortest_distance_across_A": "The shortest distance between an atom of the substrate and one of the film.", "interface_dipole_eV": "How far joining raises the film's levels against the substrate's, from where a common vacuum level puts them."}, "search": ["the learned potential PET-MAD, with D3's dispersion, relaxed 32 placings of 2 pairs of endings, and has a work of separation of 0.66 J/m² for this one", "Cu₂ZnGeSe₄ ends, before relaxing and in one cell of its face, in Cu, Se at 0.6 Å, Zn at 1.2 Å, Se at 1.9 Å", "ZnTe ends, before relaxing and in one cell of its face, in ZnTe, ZnTe at 2.2 Å"], "other_endings": ["in the same DFT with Cu₂ZnGeSe₄ ending in Se, Ge at 0.6 Å, Se at 1.2 Å, Cu at 1.8 Å, which ranks 0.12 J/m² behind: valence offset −0.05 eV, conduction offset +1.19 eV, dipole −0.41 eV and work of separation 0.50 J/m², with a bare ionisation energy of 5.72 eV for Cu₂ZnGeSe₄ and Zn–Se nearest across (its joined cell's furthest atom, of Zn, moved 1.15 Å)"], "bonding": "shortest distance across 2.42 Å (Zn–Se, the film's atom first); contacts within 1.17 times their covalent radii and 0.7 Å of both atoms' shortest: Zn–Se 2.9 per nm² at 2.42–2.56 Å, Te–Cu 2.9 per nm² at 2.47–2.55 Å, Te–Zn 1.9 per nm² at 2.97–3.02 Å", "structure": {"cell_A": [[8.342, 6.224, 0.0], [-8.342, 6.224, 0.0], [0.0, 0.0, 57.6]], "symbols": "Se Ge Se Cu Se Zn Se Cu Se Ge Se Cu Se Zn Se Cu Se Ge Se Cu Se Zn Se Cu Se Ge Se Cu Se Zn Se Cu Se Ge Se Cu Se Zn Se Cu Se Ge Se Cu Se Zn Se Cu Se Ge Se Cu Se Zn Se Cu Se Ge Se Cu Se Zn Se Cu Se Ge Se Cu Se Zn Se Cu Se Ge Se Cu Se Zn Se Cu Se Ge Se Cu Se Zn Se Cu Se Ge Se Cu Se Zn Se Cu Se Ge Se Cu Se Zn Se Cu Se Ge Se Cu Se Zn Se Cu Se Ge Se Cu Se Zn Se Cu Zn Te Zn Te Zn Te Zn Te Zn Te Zn Te Zn Te Zn Te Zn Te Zn Te Zn Te Zn Te Zn Te Zn Te Zn Te Zn Te Zn Te Zn Te Zn Te Zn Te Zn Te Zn Te Zn Te Zn Te Zn Te Zn Te Zn Te Zn Te Zn Te Zn Te Zn Te Zn Te Zn Te Zn Te Zn Te Zn Te", "substrate_atoms": 120, "positions_from_the_learned_potential_A": [[-4.39, 5.48, 7.27], [0.41, 7.25, 8.39], [1.46, 9.34, 8.27], [-0.01, 11.12, 8.99], [-1.47, 6.81, 9.72], [2.78, 8.85, 10.3], [-4.11, 4.46, 10.96], [-0.01, 6.27, 11.56], [1.38, 8.1, 12.22], [-0.0, 9.97, 12.82], [-6.98, 5.65, 13.4], [2.78, 7.48, 14.06], [-1.36, 9.3, 14.68], [-5.56, 4.99, 15.31], [1.42, 6.91, 15.93], [-0.0, 8.73, 16.55], [1.36, 10.56, 17.22], [2.78, 6.24, 17.79], [-1.42, 8.13, 18.37], [2.78, 9.97, 19.04], [-4.14, 5.56, 19.66], [-0.0, 7.48, 20.28], [1.42, 9.4, 20.91], [-0.0, 11.21, 21.53], [-1.42, 6.82, 22.19], [2.78, 8.72, 22.77], [-4.2, 4.39, 23.35], [-0.0, 6.23, 24.01], [1.42, 8.04, 24.63], [-0.0, 9.96, 25.26], [-6.92, 5.66, 25.88], [2.79, 7.49, 26.52], [4.2, 9.3, 27.19], [-5.51, 4.95, 27.69], [1.34, 6.84, 28.3], [-0.08, 8.64, 28.96], [1.31, 10.56, 29.41], [-2.48, 6.27, 30.13], [-1.2, 8.11, 30.97], [2.55, 9.88, 31.25], [6.73, 5.48, 7.27], [-5.15, 7.25, 8.39], [-4.1, 9.34, 8.27], [2.77, 4.89, 8.99], [-7.04, 6.81, 9.72], [-2.78, 8.85, 10.3], [-1.33, 10.69, 10.96], [-5.58, 6.27, 11.56], [-4.19, 8.1, 12.22], [2.78, 3.75, 12.82], [4.14, 5.65, 13.4], [-2.78, 7.48, 14.06], [1.42, 3.07, 14.68], [5.56, 4.99, 15.31], [-4.14, 6.91, 15.93], [2.78, 2.5, 16.55], [4.14, 4.34, 17.22], [-2.78, 6.24, 17.79], [1.36, 1.91, 18.37], [-2.78, 9.97, 19.04], [6.98, 5.56, 19.66], [-5.56, 7.48, 20.28], [4.2, 3.18, 20.91], [2.78, 4.99, 21.53], [-6.98, 6.82, 22.19], [-2.78, 8.72, 22.77], [-1.42, 10.62, 23.35], [-5.56, 6.23, 24.01], [-4.14, 8.04, 24.63], [2.78, 3.74, 25.26], [4.2, 5.66, 25.88], [-2.87, 7.41, 26.59], [-1.45, 9.26, 27.12], [5.53, 4.91, 27.73], [-4.23, 6.84, 28.48], [2.58, 2.42, 29.12], [4.15, 4.23, 29.6], [0.35, 0.3, 29.68], [1.4, 1.74, 31.2], [-2.5, 10.0, 31.15], [1.17, 5.48, 7.27], [5.97, 7.25, 8.39], [-1.32, 3.12, 8.27], [-2.79, 4.89, 8.99], [4.09, 6.81, 9.72], [-0.0, 2.62, 10.3], [1.45, 4.46, 10.96], [5.55, 6.27, 11.56], [-1.41, 1.88, 12.22], [-2.78, 3.75, 12.82], [-1.42, 5.65, 13.4], [-0.0, 1.26, 14.06], [4.2, 9.3, 14.68], [-0.0, 4.99, 15.31], [6.98, 6.91, 15.93], [-2.78, 2.5, 16.55], [-1.42, 4.34, 17.22], [-0.0, 0.01, 17.79], [4.14, 8.13, 18.37], [-0.0, 3.74, 19.04], [1.42, 5.56, 19.66], [5.56, 7.48, 20.28], [-1.36, 3.18, 20.91], [-2.78, 4.99, 21.53], [4.14, 6.82, 22.19], [-0.0, 2.5, 22.77], [1.36, 4.39, 23.35], [5.56, 6.23, 24.01], [-1.36, 1.82, 24.63], [-2.78, 3.74, 25.26], [-1.36, 5.66, 25.88], [-0.06, 1.19, 26.58], [1.38, 3.03, 27.14], [0.03, 4.93, 27.67], [6.76, 6.91, 28.34], [-2.82, 2.58, 29.15], [-1.19, 4.27, 29.61], [2.86, 6.25, 30.12], [4.05, 8.17, 30.94], [0.74, 3.97, 30.98], [-4.43, 6.44, 49.58], [1.83, 5.17, 50.33], [1.84, 3.82, 48.08], [-4.42, 8.45, 47.97], [3.92, 6.9, 45.82], [1.84, 5.31, 45.87], [1.84, 3.81, 43.71], [-4.42, 8.45, 43.71], [-4.42, 6.92, 41.56], [1.84, 5.33, 41.56], [1.84, 3.81, 39.41], [-4.42, 8.45, 39.41], [-4.41, 6.97, 37.24], [1.83, 5.32, 37.24], [1.81, 3.91, 34.98], [-4.41, 8.58, 35.09], [-4.44, 6.53, 33.56], [1.79, 5.48, 32.77], [-0.26, 6.44, 49.58], [6.0, 5.17, 50.33], [-2.34, 10.04, 48.08], [-0.25, 8.45, 47.97], [-0.25, 0.68, 45.82], [6.01, 5.31, 45.87], [-2.33, 10.03, 43.71], [-0.25, 8.45, 43.71], [-0.25, 6.92, 41.56], [6.01, 5.33, 41.56], [-2.33, 10.03, 39.41], [-0.25, 8.45, 39.41], [-0.28, 6.87, 37.31], [6.05, 5.34, 37.29], [-2.24, 10.11, 35.1], [-0.3, 8.38, 35.17], [-0.42, 6.94, 32.99], [6.16, 5.43, 32.98], [-0.26, 0.21, 49.58], [-2.34, 5.17, 50.33], [-2.34, 3.82, 48.08], [-0.25, 2.22, 47.97], [-0.25, 6.9, 45.82], [-2.33, 5.31, 45.87], [-2.33, 3.81, 43.71], [-0.25, 2.22, 43.71], [-0.25, 0.7, 41.56], [-2.33, 5.33, 41.56], [-2.33, 3.81, 39.41], [-0.25, 2.22, 39.41], [-0.23, 0.73, 37.25], [-2.37, 5.31, 37.24], [-2.37, 3.75, 35.1], [-0.21, 2.25, 35.08], [0.02, 0.64, 33.02], [-2.39, 5.18, 32.88], [3.92, 6.44, 49.58], [-6.51, 5.17, 50.33], [1.84, 10.04, 48.08], [3.92, 8.45, 47.97], [-4.42, 6.9, 45.82], [-6.51, 5.31, 45.87], [1.84, 10.03, 43.71], [3.92, 8.45, 43.71], [3.92, 6.92, 41.56], [-6.51, 5.33, 41.56], [1.84, 10.03, 39.41], [3.92, 8.45, 39.41], [3.94, 6.85, 37.33], [-6.5, 5.37, 37.32], [1.82, 9.86, 35.36], [3.93, 8.36, 35.22], [4.07, 6.96, 33.03], [-6.47, 5.03, 33.21]], "relaxed_positions_A": [[-4.39, 5.48, 7.27], [0.41, 7.25, 8.39], [1.46, 9.34, 8.27], [-0.01, 11.12, 8.99], [-1.47, 6.81, 9.72], [2.78, 8.85, 10.3], [-4.11, 4.46, 10.96], [-0.01, 6.27, 11.56], [1.38, 8.1, 12.22], [0.0, 9.97, 12.82], [-6.98, 5.65, 13.4], [2.78, 7.48, 14.06], [-1.36, 9.3, 14.68], [-5.56, 4.99, 15.31], [1.42, 6.91, 15.93], [0.0, 8.73, 16.55], [1.36, 10.56, 17.22], [2.78, 6.24, 17.79], [-1.42, 8.13, 18.37], [2.78, 9.97, 19.04], [-4.14, 5.56, 19.66], [0.0, 7.48, 20.28], [1.42, 9.4, 20.91], [0.0, 11.21, 21.53], [-1.42, 6.82, 22.19], [2.78, 8.72, 22.77], [-4.2, 4.39, 23.35], [0.0, 6.23, 24.01], [1.42, 8.04, 24.63], [0.0, 9.96, 25.26], [-6.92, 5.66, 25.88], [2.79, 7.49, 26.51], [4.21, 9.29, 27.2], [-5.52, 4.94, 27.69], [1.33, 6.85, 28.29], [-0.08, 8.65, 28.97], [1.32, 10.55, 29.42], [-2.46, 6.3, 30.09], [-1.22, 8.12, 30.98], [2.56, 9.9, 31.29], [6.73, 5.48, 7.27], [-5.15, 7.25, 8.39], [-4.1, 9.34, 8.27], [2.77, 4.89, 8.99], [-7.04, 6.81, 9.72], [-2.78, 8.85, 10.3], [-1.33, 10.69, 10.96], [-5.58, 6.27, 11.56], [-4.19, 8.1, 12.22], [2.78, 3.75, 12.82], [4.14, 5.65, 13.4], [-2.78, 7.48, 14.06], [1.42, 3.07, 14.68], [5.56, 4.99, 15.31], [-4.14, 6.91, 15.93], [2.78, 2.5, 16.55], [4.14, 4.34, 17.22], [-2.78, 6.24, 17.79], [1.36, 1.91, 18.37], [-2.78, 9.97, 19.04], [6.98, 5.56, 19.66], [-5.56, 7.48, 20.28], [4.2, 3.18, 20.91], [2.78, 4.99, 21.53], [-6.98, 6.82, 22.19], [-2.78, 8.72, 22.77], [-1.42, 10.62, 23.35], [-5.56, 6.23, 24.01], [-4.14, 8.04, 24.63], [2.78, 3.74, 25.26], [4.2, 5.66, 25.88], [-2.86, 7.42, 26.58], [-1.44, 9.26, 27.13], [5.53, 4.91, 27.73], [-4.24, 6.85, 28.46], [2.6, 2.43, 29.13], [4.16, 4.24, 29.6], [0.34, 0.29, 29.68], [1.41, 1.75, 31.18], [-2.49, 10.03, 31.15], [1.17, 5.48, 7.27], [5.97, 7.25, 8.39], [-1.32, 3.12, 8.27], [-2.79, 4.89, 8.99], [4.09, 6.81, 9.72], [-0.0, 2.62, 10.3], [1.45, 4.46, 10.96], [5.55, 6.27, 11.56], [-1.41, 1.88, 12.22], [-2.78, 3.75, 12.82], [-1.42, 5.65, 13.4], [0.0, 1.26, 14.06], [4.2, 9.3, 14.68], [0.0, 4.99, 15.31], [6.98, 6.91, 15.93], [-2.78, 2.5, 16.55], [-1.42, 4.34, 17.22], [0.0, 0.01, 17.79], [4.14, 8.13, 18.37], [0.0, 3.74, 19.04], [1.42, 5.56, 19.66], [5.56, 7.48, 20.28], [-1.36, 3.18, 20.91], [-2.78, 4.99, 21.53], [4.14, 6.82, 22.19], [0.0, 2.5, 22.77], [1.36, 4.39, 23.35], [5.56, 6.23, 24.01], [-1.36, 1.82, 24.63], [-2.78, 3.74, 25.26], [-1.36, 5.66, 25.88], [-0.05, 1.2, 26.56], [1.39, 3.02, 27.15], [0.04, 4.93, 27.67], [6.76, 6.91, 28.32], [-2.81, 2.58, 29.17], [-1.18, 4.28, 29.61], [2.85, 6.25, 30.11], [4.04, 8.18, 30.93], [0.76, 3.98, 30.98], [-4.42, 6.43, 49.6], [1.83, 5.16, 50.35], [1.84, 3.82, 48.1], [-4.42, 8.44, 47.99], [3.93, 6.9, 45.84], [1.84, 5.31, 45.89], [1.84, 3.8, 43.73], [-4.42, 8.44, 43.73], [-4.42, 6.91, 41.58], [1.84, 5.33, 41.58], [1.84, 3.8, 39.43], [-4.42, 8.44, 39.43], [-4.41, 6.98, 37.25], [1.83, 5.31, 37.25], [1.81, 3.91, 34.98], [-4.4, 8.58, 35.1], [-4.42, 6.51, 33.57], [1.79, 5.48, 32.77], [-0.25, 6.43, 49.6], [6.0, 5.16, 50.35], [-2.33, 10.04, 48.1], [-0.25, 8.44, 47.99], [-0.25, 0.67, 45.84], [6.01, 5.31, 45.89], [-2.33, 10.03, 43.73], [-0.25, 8.44, 43.73], [-0.25, 6.91, 41.58], [6.01, 5.33, 41.58], [-2.33, 10.03, 39.43], [-0.25, 8.44, 39.43], [-0.28, 6.87, 37.32], [6.05, 5.33, 37.3], [-2.23, 10.12, 35.1], [-0.3, 8.38, 35.18], [-0.42, 6.93, 32.99], [6.16, 5.44, 32.98], [-0.25, 0.21, 49.6], [-2.34, 5.16, 50.35], [-2.33, 3.82, 48.1], [-0.25, 2.22, 47.99], [-0.25, 6.9, 45.84], [-2.33, 5.31, 45.89], [-2.33, 3.8, 43.73], [-0.25, 2.22, 43.73], [-0.25, 0.69, 41.58], [-2.33, 5.33, 41.58], [-2.33, 3.8, 39.43], [-0.25, 2.22, 39.43], [-0.23, 0.73, 37.26], [-2.36, 5.31, 37.26], [-2.37, 3.76, 35.12], [-0.21, 2.26, 35.09], [0.03, 0.65, 33.03], [-2.37, 5.16, 32.89], [3.92, 6.43, 49.6], [-6.51, 5.16, 50.35], [1.84, 10.04, 48.1], [3.92, 8.44, 47.99], [-4.42, 6.9, 45.84], [-6.5, 5.31, 45.89], [1.84, 10.03, 43.73], [3.92, 8.44, 43.73], [3.92, 6.91, 41.58], [-6.5, 5.33, 41.58], [1.84, 10.03, 39.43], [3.92, 8.44, 39.43], [3.94, 6.85, 37.35], [-6.49, 5.37, 37.34], [1.82, 9.86, 35.38], [3.93, 8.36, 35.23], [4.07, 6.97, 33.03], [-6.47, 5.04, 33.23]], "largest_force_eV_per_A": 0.016}, "run_times": ["structure search with the learned potential PET-MAD and D3 (192 atoms): 276 s on 16 vCPUs (AMD EPYC).", "r²SCAN+rVV10 potentials and edges of a bulk crystal in our DFT code, 2 runs (2 to 8 atoms): 4 to 9 s each on 16 vCPUs (AMD EPYC, Intel Xeon).", "HSE06 band edges of a bulk crystal in our DFT code, 2 runs (2 to 8 atoms): 12 to 26 s each on 16 vCPUs (AMD EPYC, Intel Xeon).", "r²SCAN+rVV10 relaxation of a slab in our DFT code, 5 runs (72 to 192 atoms): 32 to 384 s each on 16 vCPUs (AMD EPYC).", "r²SCAN+rVV10 single point of a slab in our DFT code, 5 runs (72 to 192 atoms): 24 to 343 s each on 16 vCPUs (AMD EPYC, Intel Xeon)."]}